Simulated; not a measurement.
{"formula": "Zr2V12P7", "space_group": "P-6", "property": "plasma frequency and Fermi velocity", "method": {"name": "r²SCAN", "program": "The DFT code and BoltzTraP2 26.3.1", "known_error": "In our tests on 28 metals, its plasma frequencies missed the measured ones by 13% in the median and were mostly too high, most of all in the magnets Fe and FeSn, at 1.7 and 2.6 times the measured."}, "notes": ["BoltzTraP2 interpolated the bands from 270 irreducible k-points. The sums over the Fermi surface are at 300 K, without spin–orbit coupling. The plasma frequency is Drude's, unscreened. All electrons are taken to have one mean free path λ, which isn't calculated. Correlations that make electrons heavier are left out.", "These are the figures of the magnetic order that is given, and can change much with that order."], "caution": "The crystal's structure or ground state is in some doubt; see the notes after the results.", "structure": {"cell": {"a": 9.94, "c": 3.291}, "sites": [["Zr", "1a", 0, 0, 0], ["Zr", "1d", "1/3", "2/3", 0.5], ["V", "3j", 0.102, 0.3811, 0], ["V", "3j", 0.3899, 0.2237, 0], ["V", "3k", 0.0551, 0.7647, 0.5], ["V", "3k", 0.5364, 0.1232, 0.5], ["P", "1e", "2/3", "1/3", 0], ["P", "3j", 0.0843, 0.6089, 0], ["P", "3k", 0.2386, 0.0421, 0.5]], "relaxed_in": "r²SCAN", "starting_structure": "a guess, made by putting other elements into another crystal's structure, and relaxing or resizing it with learned potentials"}, "values": {"plasma_frequency_eV": 1.51, "rms_fermi_velocity_1e5_m_per_s": 1.53, "resistivity_times_mean_free_path_1e-16_ohm_m2": 35.9, "lowest_plasma_frequency_eV": 1.36, "highest_plasma_frequency_eV": 1.76, "resistivity_times_mean_free_path_along_best_axis_1e-16_ohm_m2": 26.7, "resistivity_times_mean_free_path_along_worst_axis_1e-16_ohm_m2": 43.2, "spin_polarisation_of_current_percent": -2}, "ground_state": {"method": "r²SCAN", "program": "dft", "energy_above_hull_meV_per_atom": 0, "magnetic_order": "ferrimagnetic", "kind_of_order_is_decided_in_this_method": false}, "notes_on_the_results": {"notes": ["The plasma frequency is 1.36 eV in the ab plane and 1.76 along c, with a root mean square of 1.51.", "The resistivity times λ is 43.2 × 10⁻¹⁶ Ω m² in the ab plane and 26.7 along c, with a harmonic mean of 35.9.", "The mean plasma frequency is 1.05 eV for the majority spin and 1.07 eV for the minority spin, which add in squares. In these sums the two spins have 0.24 and 0.26 states per eV and atom, with root-mean-square velocities of 1.55 and 1.52 × 10⁵ m/s. With one relaxation time, the current's spin polarisation is 2%, in favour of the minority spin.", "The remaining notes are on the crystal's structure and ground state.", "The magnetic order is undecided, since the lowest states are too close to rank with confidence. DFT often gives a metal weak moments that the real one lacks, so this one's may not be real."]}, "run_times": {"this_property": ["r²SCAN single point with band energies, 5 runs (21 atoms, 375 k-points, spin-polarised): from 60 s (bands at 40 k-points) to 3.3 min (bands at 320 k-points) on 16 vCPUs (AMD EPYC), summing to 11 min.", "BoltzTraP2, band interpolation and Boltzmann transport, 3 runs (21 atoms): from 6 s (22 bands, 99 irreducible k-points) to 8 s (23 bands, 270 irreducible k-points) on 4 vCPUs (AMD EPYC), summing to 21 s.", "Together these used 2.9 vCPU-hours."]}}